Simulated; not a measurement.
{"material": "I-4 Ti₃Ge(110) on R-3m CdCN₂(01-12)", "family": "metals on semiconductors and insulators", "design": {"substrate": "CdCN2", "film": "Ti3Ge", "fit": 1}, "method": "One abrupt interface between two stoichiometric slabs in vacuum, at 0 K, with the film strained to the substrate. Indices are on the axes of each space group's standard setting. Each crystal was relaxed beforehand in r²SCAN+rVV10 in VASP. The learned potential PET-MAD ranked its faces and endings, and with D3 chose the arrangement, and but for magnetic metals and some other magnets set the film's thinning and inner displacements and each slab's far face, which DFT holds as they are. r²SCAN+rVV10 in our DFT code (PAW, 480 eV, dipole correction) relaxed up to 6 Å on each side of the interface, and the same atoms of each slab alone, for up to three pairs of endings. The values are those of the pair with the highest work of separation less the cost of its two cuts, which is the potential's less what the bare slabs gain in DFT. Band edges are those of the unstrained bulk crystals in HSE06, plus any spin–orbit shift from r²SCAN in VASP, lined up by the atoms' potentials in each slab's middle, and followed to the interface along any field there.", "check_against_measurements": {"summary": "The barriers were compared with published measurements on 249 pairs, whatever face was measured and with a pair's two barriers related by its measured gap, and were 0.45 eV off for electrons and 0.53 for holes (root mean square), with the largest misses on wide gaps. Their differences between two substrates under one metal beat predicting none, though for electrons only narrowly without the gaps of over 5 eV, but those between two metals on one substrate didn't: they were 0.44 eV off against 0.38, though 70% of those measured at 0.2 eV or more had the right sign. The works were compared with those of 62 pairs, mostly from liquid drops on ceramics or glass and then raised by 28% (the median by which the solid metals' calculated surface energies exceed their liquids' measured surface tensions), and were 0.76 J/m² too high on average, most of all on nitrides, SiC and diamond, and their differences were worse than predicting none (1.04 against 0.54 J/m²). The dipole is unchecked. Where two metals' barriers were calculated to differ by 0.65 eV or more, the measured difference was typically a third of that, so a ranking of metals is the calculation's, and may not hold in real contacts. The 25 electron barriers that were calculated at 0.6 eV or less, with 1.5 eV or more for holes, were 0.5 eV too low on average. About a fifth of the library was added after this comparison: most of its magnets, ordered alloys and semimetals, every crystal of over 24 atoms, and those with Pr, Nd or a noble gas. Eleven electron barriers with those metals, seven of them Cr's, were then 0.77 eV off, or 0.43 without Cr on BN, which was 2.2 eV too low. Three more were stopped unfinished.", "properties": {"electron barrier": {"bar": "missed, with an error in a change of substrate of 0.63 eV, against a bar of 0.40 and 1.31 for predicting no change", "least_change_taken_as_resolved": "0.65 eV"}, "hole barrier": {"bar": "missed, with an error in a change of substrate of 0.80 eV, against a bar of 0.40 and 1.71 for predicting no change", "least_change_taken_as_resolved": "0.8 eV"}}, "failed": {"a barrier's change between two metals on one substrate": "an error of 0.44 eV, against a bar of 0.40 and 0.38 for predicting no change", "work of separation": "an error in a change of 1.04 J/m², against a bar of 0.45 and 0.54 for predicting no change"}}, "known_limit": "Against measurements of liquid metals on crystals with a gap, this method's works of separation did worse than predicting no change. They are those of ideal, clean faces, and can be many times the measured ones, above all on diamond, SiC and nitrides. Our DFT code often warns that a k-mesh, which is shifted off Γ, lacks the crystal's symmetry. For 107 bulk crystals with that warning, the HSE06 gaps were within 0.1 eV of VASP's. Its effect on the slabs is untested.", "warnings": ["Nothing tests how far the two crystals would react in time, or whether this interface could be grown. Other faces, endings or oxygen contents can give very different values."], "caution": "Some of these results are doubtful; see the notes after them.", "substrate": {"formula": "CdCN2", "space_group": "R-3m", "lattice_lengths_A": [3.533, 3.533, 14.586], "face": "(01-12)", "cells_in_the_ending": 1, "outer_planes_before_relaxing": "N, CdC at 0.5 Å, N at 1.0 Å, N at 2.8 Å", "on_the_relaxed_bare_face": "each element's outermost atom lies at a depth of 0.0 Å for N, 0.3 Å for C and 0.4 Å for Cd", "hse06_gap_eV": 3.6, "r2scan_rvv10_gap_without_spin_orbit_coupling_eV": 2.73, "spin_orbit_coupling_included": true, "bare_ionisation_energy_eV": 5.7, "bare_electron_affinity_eV": 2.11}, "film": {"formula": "Ti3Ge", "space_group": "I-4", "lattice_lengths_A": [10.184, 10.184, 5.129], "face": "(110)", "cells_in_the_ending": 1, "outer_planes_before_relaxing": "Ti₂, TiGe at 0.5 Å, Ge at 1.1 Å, Ti at 1.5 Å", "on_the_relaxed_bare_face": "each element's outermost atom lies at a depth of 0.0 Å for Ti and 0.1 Å for Ge", "note": "The lattice lengths are the unstrained crystal's, and the bare levels the strained film's.", "bare_work_function_eV": 3.73}, "fit": "2 cells of Ti₃Ge(110) on 4 of CdCN₂(01-12), with [001] along [01-1-1], in 74.5 Å² and 176 atoms; the film is strained by +2.8% and −1.9% in the plane and −0.1% along its normal", "values": {"electron_barrier_eV": 1.55, "hole_barrier_eV": 2.05, "work_of_separation_J_per_m2": 1.95, "shortest_distance_across_A": 2.01, "interface_dipole_eV": 0.08}, "standard_errors": {}, "definitions": {"electron_barrier_eV": "The substrate's conduction edge less the Fermi level.", "hole_barrier_eV": "The Fermi level less the substrate's valence edge.", "work_of_separation_J_per_m2": "The energy to part the interface into two relaxed slabs, with the film still strained.", "shortest_distance_across_A": "The shortest distance between an atom of the substrate and one of the film.", "interface_dipole_eV": "How far joining raises the film's levels against the substrate's, from where a common vacuum level puts them."}, "search": ["the learned potential PET-MAD, with D3's dispersion, relaxed 32 placings, and has a work of separation of 1.99 J/m² for this one", "CdCN₂ ends, before relaxing and in one cell of its face, in N, CdC at 0.5 Å, N at 1.0 Å, N at 2.8 Å", "Ti₃Ge ends, before relaxing and in one cell of its face, in Ti₂, TiGe at 0.5 Å, Ge at 1.1 Å, Ti at 1.5 Å"], "other_endings": [], "bonding": "shortest distance across 2.01 Å (Ti–N, the film's atom first); contacts within 1.17 times their covalent radii and 0.7 Å of both atoms' shortest: Ti–N 12.1 per nm² at 2.01–2.19 Å, Ti–C 5.4 per nm² at 2.14–2.67 Å, Ti–Cd 4.0 per nm² at 2.78–3.01 Å, Ge–Cd 1.3 per nm² at 2.91 Å", "structure": {"cell_A": [[0.0, 5.273, 0.0], [-14.131, 0.0, 0.0], [0.0, 0.0, 46.08]], "symbols": "N Cd C N N Cd C N N Cd C N N Cd C N N Cd C N N Cd C N N Cd C N N Cd C N N Cd C N N Cd C N N Cd C N N Cd C N N Cd C N N Cd C N N Cd C N N Cd C N N Cd C N N Cd C N N Cd C N N Cd C N N Cd C N N Cd C N N Cd C N N Cd C N N Cd C N N Cd C N N Cd C N N Cd C N Ti Ti Ge Ti Ge Ti Ti Ti Ti Ti Ti Ge Ti Ge Ti Ti Ti Ti Ge Ti Ge Ti Ti Ti Ti Ti Ti Ge Ti Ge Ti Ti Ti Ti Ge Ti Ge Ti Ti Ti Ti Ti Ti Ge Ti Ge Ti Ti Ti Ti Ge Ti Ge Ti Ti Ti Ti Ti Ti Ge Ti Ge Ti Ti", "substrate_atoms": 112, "positions_from_the_learned_potential_A": [[-8.83, 1.88, 6.95], [-10.6, 3.27, 7.35], [-8.83, 0.7, 7.26], [-8.83, 4.78, 7.6], [-7.07, 3.13, 9.7], [-8.83, 4.62, 10.04], [-10.6, 1.98, 10.11], [-10.6, 0.82, 10.52], [-8.83, 4.31, 12.4], [-10.6, 0.54, 12.88], [-8.83, 3.17, 12.88], [-8.83, 2.04, 13.35], [-7.07, 0.22, 15.22], [-8.83, 1.72, 15.7], [-10.6, 4.36, 15.7], [-10.6, 3.22, 16.17], [-8.83, 1.4, 18.04], [-10.6, 2.91, 18.52], [-8.83, 0.27, 18.52], [-8.83, 4.41, 18.99], [-7.23, 2.47, 20.8], [-8.81, 4.08, 21.26], [-10.53, 1.39, 21.57], [-10.49, 0.24, 22.05], [-8.24, 3.76, 24.75], [-10.24, 5.25, 24.27], [-8.14, 2.94, 25.75], [-8.15, 1.65, 26.02], [-5.3, 1.88, 6.95], [-7.06, 3.27, 7.35], [-5.3, 0.7, 7.26], [-5.3, 4.78, 7.6], [-3.53, 3.13, 9.7], [-5.3, 4.62, 10.04], [-7.07, 1.98, 10.11], [-7.06, 0.82, 10.52], [-5.3, 4.31, 12.4], [-7.07, 0.54, 12.88], [-5.3, 3.17, 12.88], [-5.3, 2.04, 13.35], [-3.53, 0.22, 15.22], [-5.3, 1.72, 15.7], [-7.07, 4.36, 15.7], [-7.07, 3.22, 16.17], [-5.3, 1.4, 18.04], [-7.07, 2.91, 18.52], [-5.3, 0.27, 18.52], [-5.3, 4.41, 18.99], [-3.47, 2.64, 20.86], [-5.23, 4.18, 21.21], [-7.18, 1.39, 21.34], [-7.12, 0.27, 21.87], [-5.63, 3.18, 23.14], [-6.51, 0.04, 24.01], [-5.09, 2.88, 24.16], [-4.56, 2.56, 25.24], [-1.76, 1.88, 6.95], [-3.53, 3.27, 7.35], [-1.76, 0.7, 7.26], [-1.76, 4.78, 7.6], [-0.0, 3.13, 9.7], [-1.77, 4.62, 10.04], [-3.53, 1.98, 10.11], [-3.53, 0.82, 10.52], [-1.77, 4.31, 12.4], [-3.53, 0.54, 12.88], [-1.77, 3.17, 12.88], [-1.77, 2.04, 13.35], [-0.0, 0.22, 15.22], [-1.77, 1.72, 15.7], [-3.53, 4.36, 15.7], [-3.53, 3.22, 16.17], [-1.77, 1.4, 18.04], [-3.53, 2.91, 18.52], [-1.77, 0.27, 18.52], [-1.77, 4.41, 18.99], [-0.01, 2.64, 20.9], [-1.75, 4.25, 21.27], [-3.53, 1.55, 21.41], [-3.58, 0.44, 21.95], [-1.84, 4.07, 23.58], [-3.57, 0.29, 24.32], [-1.72, 2.97, 24.08], [-1.62, 1.85, 24.58], [-12.36, 1.88, 6.95], [-14.13, 3.27, 7.35], [-12.36, 0.7, 7.26], [-12.36, 4.78, 7.6], [-10.6, 3.13, 9.7], [-12.37, 4.62, 10.04], [-0.0, 1.98, 10.11], [-14.13, 0.82, 10.52], [-12.36, 4.31, 12.4], [0.0, 0.54, 12.88], [-12.36, 3.17, 12.88], [-12.36, 2.04, 13.35], [-10.6, 0.22, 15.22], [-12.36, 1.72, 15.7], [0.0, 4.36, 15.7], [-14.13, 3.22, 16.17], [-12.36, 1.4, 18.04], [0.0, 2.91, 18.52], [-12.36, 0.27, 18.52], [-12.36, 4.41, 18.99], [-10.58, 2.5, 21.08], [-12.36, 4.13, 21.33], [-14.07, 1.55, 21.46], [-14.0, 0.44, 22.0], [-12.63, 3.55, 23.61], [-14.07, 0.08, 24.26], [-11.88, 2.91, 24.33], [-11.13, 2.34, 25.13], [-7.69, 2.3, 39.13], [-10.22, 3.64, 39.07], [-9.8, 0.96, 38.98], [-5.26, 3.7, 38.6], [-5.62, 1.08, 38.35], [-7.82, 4.73, 37.8], [-10.76, 4.96, 36.71], [-9.32, 2.58, 36.66], [-6.6, 2.56, 36.28], [-5.16, 4.95, 36.2], [-8.14, 4.76, 35.07], [-10.27, 1.16, 34.63], [-10.67, 3.79, 34.1], [-6.18, 0.9, 34.09], [-5.66, 3.58, 33.7], [-8.2, 2.39, 33.56], [-7.76, 5.03, 32.15], [-10.3, 0.92, 32.01], [-9.77, 3.55, 31.61], [-5.29, 1.12, 31.6], [-5.68, 3.77, 31.1], [-7.82, 2.18, 30.72], [-10.76, 2.36, 29.46], [-9.3, 5.25, 29.53], [-6.72, 0.11, 29.35], [-5.06, 2.26, 29.03], [-8.03, 2.47, 27.89], [-10.22, 3.96, 27.57], [-10.53, 1.26, 26.77], [-5.93, 4.01, 27.41], [-5.55, 1.19, 26.48], [-8.14, 4.98, 26.38], [-0.62, 4.94, 39.13], [-3.15, 1.0, 39.07], [-2.73, 3.6, 38.98], [-12.33, 1.07, 38.6], [-12.68, 3.72, 38.35], [-0.76, 2.09, 37.8], [-3.69, 2.33, 36.71], [-2.25, 5.21, 36.66], [-13.66, 5.2, 36.28], [-12.22, 2.31, 36.2], [-1.07, 2.13, 35.07], [-3.2, 3.8, 34.63], [-3.6, 1.15, 34.1], [-13.25, 3.54, 34.09], [-12.72, 0.94, 33.7], [-1.13, 5.03, 33.56], [-0.7, 2.39, 32.15], [-3.23, 3.56, 32.01], [-2.71, 0.91, 31.61], [-12.36, 3.76, 31.6], [-12.74, 1.15, 31.06], [-0.75, 4.74, 30.61], [-3.82, 4.85, 29.43], [-2.21, 2.51, 29.43], [-13.61, 2.52, 29.0], [-12.21, 4.96, 29.01], [-0.97, 4.64, 27.85], [-3.11, 0.96, 27.46], [-3.56, 3.55, 26.75], [-13.11, 0.8, 26.82], [-12.51, 3.47, 26.52], [-1.07, 2.15, 26.51]], "relaxed_positions_A": [[-8.83, 1.88, 6.95], [-10.6, 3.27, 7.35], [-8.83, 0.7, 7.26], [-8.83, 4.78, 7.6], [-7.07, 3.13, 9.7], [-8.83, 4.62, 10.04], [-10.6, 1.98, 10.11], [-10.6, 0.82, 10.52], [-8.83, 4.31, 12.4], [-10.6, 0.54, 12.88], [-8.83, 3.17, 12.88], [-8.83, 2.04, 13.35], [-7.07, 0.22, 15.22], [-8.83, 1.72, 15.7], [-10.6, 4.36, 15.7], [-10.6, 3.22, 16.17], [-8.83, 1.4, 18.04], [-10.6, 2.91, 18.52], [-8.83, 0.27, 18.52], [-8.83, 4.41, 18.99], [-7.2, 2.48, 20.79], [-8.81, 4.06, 21.32], [-10.51, 1.41, 21.54], [-10.48, 0.26, 22.03], [-8.32, 3.64, 24.78], [-10.43, 5.21, 24.32], [-8.29, 2.86, 25.8], [-8.49, 1.59, 26.17], [-5.3, 1.88, 6.95], [-7.06, 3.27, 7.35], [-5.3, 0.7, 7.26], [-5.3, 4.78, 7.6], [-3.53, 3.13, 9.7], [-5.3, 4.62, 10.04], [-7.07, 1.98, 10.11], [-7.06, 0.82, 10.52], [-5.3, 4.31, 12.4], [-7.07, 0.54, 12.88], [-5.3, 3.17, 12.88], [-5.3, 2.04, 13.35], [-3.53, 0.22, 15.22], [-5.3, 1.72, 15.7], [-7.07, 4.36, 15.7], [-7.07, 3.22, 16.17], [-5.3, 1.4, 18.04], [-7.07, 2.91, 18.52], [-5.3, 0.27, 18.52], [-5.3, 4.41, 18.99], [-3.5, 2.58, 20.8], [-5.22, 4.1, 21.26], [-7.15, 1.37, 21.31], [-7.09, 0.26, 21.84], [-5.62, 3.18, 23.23], [-6.51, 0.06, 24.06], [-5.01, 2.83, 24.19], [-4.4, 2.49, 25.23], [-1.76, 1.88, 6.95], [-3.53, 3.27, 7.35], [-1.76, 0.7, 7.26], [-1.76, 4.78, 7.6], [-0.0, 3.13, 9.7], [-1.77, 4.62, 10.04], [-3.53, 1.98, 10.11], [-3.53, 0.82, 10.52], [-1.77, 4.31, 12.4], [-3.53, 0.54, 12.88], [-1.77, 3.17, 12.88], [-1.77, 2.04, 13.35], [0.0, 0.22, 15.22], [-1.77, 1.72, 15.7], [-3.53, 4.36, 15.7], [-3.53, 3.22, 16.17], [-1.77, 1.4, 18.04], [-3.53, 2.91, 18.52], [-1.77, 0.27, 18.52], [-1.77, 4.41, 18.99], [0.04, 2.67, 20.81], [-1.7, 4.2, 21.28], [-3.55, 1.49, 21.36], [-3.58, 0.39, 21.92], [-1.85, 3.74, 23.45], [-3.49, 0.1, 24.3], [-1.63, 2.65, 23.95], [-1.42, 1.59, 24.56], [-12.36, 1.88, 6.95], [-14.13, 3.27, 7.35], [-12.36, 0.7, 7.26], [-12.36, 4.78, 7.6], [-10.6, 3.13, 9.7], [-12.37, 4.62, 10.04], [-0.0, 1.98, 10.11], [-14.13, 0.82, 10.52], [-12.36, 4.31, 12.4], [0.0, 0.54, 12.88], [-12.36, 3.17, 12.88], [-12.36, 2.04, 13.35], [-10.6, 0.22, 15.22], [-12.36, 1.72, 15.7], [0.0, 4.36, 15.7], [-14.13, 3.22, 16.17], [-12.36, 1.4, 18.04], [0.0, 2.91, 18.52], [-12.36, 0.27, 18.52], [-12.36, 4.41, 18.99], [-10.56, 2.53, 21.05], [-12.41, 4.12, 21.43], [-14.08, 1.51, 21.25], [-14.09, 0.38, 21.69], [-12.61, 3.74, 23.74], [-14.46, -0.45, 25.01], [-11.92, 2.93, 24.37], [-11.23, 2.25, 25.14], [-7.68, 2.25, 39.21], [-10.21, 3.58, 39.16], [-9.79, 0.91, 39.06], [-5.26, 3.65, 38.69], [-5.61, 1.03, 38.44], [-7.82, 4.67, 37.88], [-10.75, 4.91, 36.79], [-9.31, 2.52, 36.74], [-6.59, 2.5, 36.37], [-5.15, 4.9, 36.28], [-8.13, 4.71, 35.15], [-10.26, 1.11, 34.71], [-10.66, 3.73, 34.19], [-6.18, 0.84, 34.18], [-5.65, 3.52, 33.78], [-8.19, 2.34, 33.64], [-7.76, 4.97, 32.23], [-10.29, 0.87, 32.1], [-9.77, 3.49, 31.7], [-5.29, 1.07, 31.69], [-5.66, 3.72, 31.18], [-7.83, 2.12, 30.75], [-10.77, 2.28, 29.5], [-9.29, 5.16, 29.64], [-6.68, 0.03, 29.4], [-5.04, 2.21, 29.09], [-8.0, 2.46, 27.97], [-10.2, 3.96, 27.62], [-10.5, 1.21, 26.78], [-5.84, 3.93, 27.42], [-5.24, 1.02, 26.46], [-8.07, 4.9, 26.36], [-0.62, 4.89, 39.21], [-3.15, 0.95, 39.16], [-2.72, 3.54, 39.06], [-12.32, 1.01, 38.69], [-12.68, 3.66, 38.44], [-0.75, 2.04, 37.88], [-3.69, 2.27, 36.79], [-2.25, 5.16, 36.74], [-13.66, 5.14, 36.37], [-12.22, 2.26, 36.28], [-1.07, 2.07, 35.15], [-3.2, 3.74, 34.71], [-3.6, 1.09, 34.19], [-13.24, 3.48, 34.18], [-12.72, 0.89, 33.78], [-1.13, 4.97, 33.64], [-0.69, 2.34, 32.23], [-3.23, 3.5, 32.1], [-2.7, 0.86, 31.7], [-12.35, 3.7, 31.69], [-12.73, 1.09, 31.18], [-0.75, 4.68, 30.71], [-3.82, 4.82, 29.49], [-2.2, 2.51, 29.55], [-13.64, 2.57, 29.23], [-12.13, 4.88, 29.16], [-0.91, 4.57, 27.96], [-2.95, 0.95, 27.57], [-3.44, 3.57, 26.7], [-13.05, 0.89, 27.17], [-12.44, 3.44, 26.53], [-0.98, 2.15, 26.49]], "largest_force_eV_per_A": 0.023}, "notes_on_the_results": {"warnings": ["The joined cell has rearranged, moving an atom of C in CdCN₂ by 1.7 Å, and another search could end elsewhere."]}, "run_times": ["structure search with the learned potential PET-MAD and D3 (176 atoms): 449 s on 16 vCPUs (Intel Xeon).", "r²SCAN+rVV10 potentials and edges of a bulk crystal in our DFT code (4 atoms): 4 s on 16 vCPUs (AMD EPYC).", "HSE06 band edges of a bulk crystal in our DFT code (4 atoms): 6 s on 16 vCPUs (AMD EPYC).", "r²SCAN+rVV10 relaxation of a slab in our DFT code, 4 runs (64 to 176 atoms): 97 to 2,556 s each on 16 vCPUs (AMD EPYC, Intel Xeon).", "r²SCAN+rVV10 single point of a slab in our DFT code, 3 runs (64 to 176 atoms): 25 to 300 s each on 16 vCPUs (AMD EPYC)."]}